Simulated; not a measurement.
{"formula": "La2GeAt2", "space_group": "R-3m", "property": "effective masses", "method": {"name": "r²SCAN+rVV10 without spin–orbit coupling or phonons, as the bare bands' conductivity masses, averaged over each edge's carriers at 300 K", "program": "The DFT code and BoltzTraP2 26.3.1"}, "notes": ["A carrier's mass is the harmonic mean over directions.", "The distance to the next band is the least at one k-point, among the states within 0.1 eV of the edge.", "Spin–orbit coupling on its heavy atoms can change the masses markedly.", "Spin–orbit coupling splits a degenerate valence top, and can make the holes' density-of-states mass lighter.", "Coordinates of k are in the reciprocal axes of the conventional cell.", "The remaining notes are on the crystal's structure and ground state.", "Nearly all the compounds of At from which the hull is built are copies of like elements' compounds, so a missing competing phase is likelier than usual.", "Spin–orbit coupling, left out unless a result names it, is strong in At. In our r²SCAN tests it raised four astatides' formation energies by 0.2 eV per At atom, lowered KAtF₄'s by as much, and narrowed the astatides' gaps by up to 0.9 eV.", "The ground state's two gaps alone don't show whether spin–orbit coupling has inverted the bands.", "With spin–orbit coupling a gap in r²SCAN+rVV10 is usually too narrow, unless the bands are inverted, so it needn't be nearer the real one than the gap without."], "caution": "Some of these results are doubtful; see the notes after them.", "structure": {"cell": {"a": 4.492, "c": 33.33}, "sites": [["La", "6c", 0, 0, 0.3834], ["Ge", "3a", 0, 0, 0], ["At", "6c", 0, 0, 0.2177]], "relaxed_in": "r²SCAN+rVV10", "starting_structure": "a guess, made by putting other elements into another crystal's structure, with its cell estimated from like compounds, by learned potentials and a fit to DFT's volumes"}, "values": {"electron_mass_mₑ": 0.47, "electron_masses_by_direction_mₑ": {"in the ab plane": 0.32, "along c": 23}, "electron_density_of_states_mass_mₑ": 2.3, "effective_density_of_conduction_states_at_300_K_per_cm3": 8.7e+19, "conduction_bottom_at": "zone-boundary point k = (0.5, 0, 0.5)", "distance_to_the_next_conduction_band_eV": 1.57, "hole_mass_mₑ": 1.1, "hole_masses_by_direction_mₑ": {"in the ab plane": 0.78, "along c": 8.9}, "hole_density_of_states_mass_mₑ": 4.8, "effective_density_of_valence_states_at_300_K_per_cm3": 2.6e+20, "valence_top_at": "Γ", "distance_to_the_next_valence_band_eV": 0.0}, "ground_state": {"method": "r²SCAN+rVV10", "program": "dft", "energy_above_hull_meV_per_atom": 0, "magnetic_order": "none"}, "notes_on_the_results": {"notes": ["Two bands meet at the valence top, to within 5 meV.", "Spin–orbit coupling may invert these bands, which would make these masses false.", "The remaining notes are on the crystal's structure and ground state.", "At its size, the gap in r²SCAN+rVV10 is typically 20 to 40% too narrow, by our tests, and can be under half the real one."], "on_the_method": {"known_error": "Spin–orbit coupling takes much of this crystal's gap, so these masses can be far off, which our tests don't cover."}}, "run_times": {"this_property": ["r²SCAN+rVV10 single point with band energies (5 atoms, 121 k-points, bands at 42 k-points): 25 s on 4 vCPUs (Intel Xeon).", "r²SCAN+rVV10 single point with band energies, 5 runs (5 atoms, 121 k-points): from 15 s (bands at 229 k-points) to 23 s (bands at 320 k-points) on 16 vCPUs (Intel Xeon), summing to 90 s.", "BoltzTraP2, band interpolation and Boltzmann transport (5 atoms, 4 bands, 743 irreducible k-points): 36 s on 4 vCPUs (AMD EPYC).", "Together these used 28 vCPU-minutes."]}}